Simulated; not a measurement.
{"subject": "Segregation of H as an interstitial, at charge -1, to the (011) twin boundary of HfO2 (monoclinic)", "series": ["Guests as interstitials at the (011) twin boundary of HfO2 (monoclinic), in which the guest or its charge changes", "H as an interstitial, at charge -1, at the grain boundaries of HfO2 (monoclinic), in which the boundary changes"], "method": "Plane-wave PAW r²SCAN, at a cutoff of 540 eV, with no spin–orbit coupling, zero-point energy or entropy. The periodic cell has 324 sites and one guest for every 1.13 nm² of the boundary, 9.5 Å from its images. Its size is fixed, and its second boundary is 17.1 Å away. The learned potential PET-MAD proposed forms at the boundary from 116 starts, and another from 277 more. r²SCAN relaxed 21 of those forms, mostly the likeliest to be lowest, and then 3 distortions of its lowest. The perfect crystal, in a cell of 240 sites, was searched likewise. Throughout, the perfect crystal included, the guest is an added atom. It may prefer another sort of site, which isn't compared here. A guest beside a vacancy wasn't tried, and a large one may lie lower there. Relaxations ran to 0.015 eV/Å, looser than the program's default, on 2 k-points with a Gaussian smearing of 0.01 eV. Each energy is a single point, with a search for lower electronic states, extrapolated to no smearing. The other cells' meshes are about as dense. The other methods are such single points on r²SCAN's lowest structures, scaled to their own volume of HfO2: HSE06 (510 eV, lengths × 1), DD-PBE0 (510 eV, lengths × 1.001) and PBEsol (510 eV, lengths × 0.9974). DD-PBE0 is the dielectric-dependent hybrid, with 22.0% of exact exchange, from r²SCAN's ε∞ of the crystal. The hybrids' search is the program's lighter one, without its test of stability. The cell's charge is fixed, on a uniform background. No energy or level is corrected for its images, whose effect only partly cancels between sites, and the boundary has no space charge of its own. Levels are one-electron energies, averaged over the k-points and counted from the perfect crystal's valence edge in the same method. Up to four near the gap are listed, if they lie in it or have a fifth of their weight near the guest. Neighbours are an element's atoms up to 1.25 times as far as its nearest. A segregation energy is a form's energy less that of the guest's lowest form in the perfect crystal, so a negative one means that the boundary binds it. For that, the perfect crystal's form was copied to places in the middle of a grain of the same cell and relaxed there, and their mean is the zero. The other methods take one copy, and are corrected by how far that lies from the mean in r²SCAN. Whether the guest would dissolve or precipitate isn't tested.", "known_errors": "In our tests on 5 cases in oxides, twice the area moved the lowest segregation energy by 0.07 eV on average (12% of the mean size, and at most 0.29 eV). Harder searches on other potentials found a form over 0.05 eV lower, in the bulk or at the boundary, in none of 12 random cases.", "lab_check": "Our segregation energies in oxides have no lab check, as we found no usable measurement.", "clean_boundary": {"method": "r²SCAN", "crystal": "monoclinic", "disorientation_deg": 89.54, "energy_J_m2": 0.725, "excess_volume_A": -0.14, "roomiest_hole_radius_A": 2.13, "roomiest_hole_radius_in_the_bulk_A": 2.03, "repeat_in_coincidence_cells": 1, "found_by": "A search of 1,266 trials on interatomic potentials, ranked by the learned PET-MAD, varied the grains' slide, the boundary's number of atoms and its repeat, at the crystal's composition. r²SCAN relaxed the lowest candidates, and this is the lowest of those that ended soundly, or the simplest that ties with it. Another form lies within 3% of its energy.", "electron's_potential_in_the_upper_grain_over_the_lower_eV": -0.46, "parted_faces": "That work of separation is to the faces that its cut leaves. "}, "gap_of_the_perfect_crystal_eV": {"r²SCAN": 4.59, "HSE06": 5.68, "DD-PBE0": 6.15, "PBEsol": 4.0}, "doubts": ["Some of these results are doubtful; see the notes after them."], "in_the_perfect_crystal": [{"form": "interstitial", "r²SCAN": {"nearest_site_of_the_clean_cell_A": 1.79, "guest_to_neighbours_A": {"Hf": [1.98, 1.99], "O": [2.15, 2.17, 2.17, 2.24, 2.62]}, "guest_Voronoi_volume_A3": 9.7, "largest_move_of_the_host_A": 0.37, "guest_Bader_charge_e": -0.53, "levels": [{"eV": 1.09, "filling": 1.0, "share_on_the_guest": 0.36, "share_within_3.2_A": 0.86}]}}], "in_a_grains_middle": [{"form": "interstitial", "r²SCAN": {"nearest_site_of_the_clean_cell_A": 1.72, "guest_to_neighbours_A": {"Hf": [1.95, 2.0], "O": [2.13, 2.19, 2.19, 2.26]}, "guest_Voronoi_volume_A3": 9.9, "largest_move_of_the_host_A": 0.42, "guest_Bader_charge_e": -0.53, "levels": [{"eV": 1.14, "filling": 1.0, "share_on_the_guest": 0.36, "share_within_3.2_A": 0.86}, {"eV": 4.25, "filling": 0.0, "share_on_the_guest": 0.0, "share_within_3.2_A": 0.0}, {"eV": 4.34, "filling": 0.0, "share_on_the_guest": 0.0, "share_within_3.2_A": 0.0}, {"eV": 4.37, "filling": 0.0, "share_on_the_guest": 0.0, "share_within_3.2_A": 0.0}], "copies_from_their_mean_eV": [-0.02, -0.02, 0.02, 0.02]}, "HSE06": {"levels": [{"eV": 1.33, "filling": 1.0, "share_on_the_guest": 0.38, "share_within_3.2_A": 0.87}, {"eV": 5.31, "filling": 0.0, "share_on_the_guest": 0.0, "share_within_3.2_A": 0.0}, {"eV": 5.41, "filling": 0.0, "share_on_the_guest": 0.0, "share_within_3.2_A": 0.0}, {"eV": 5.44, "filling": 0.0, "share_on_the_guest": 0.0, "share_within_3.2_A": 0.0}]}}], "at_the_boundary": [{"form": "interstitial, 3.5 Å from the plane", "such_places_per_nm2": 2.66, "r²SCAN": {"nearest_site_of_the_clean_cell_A": 1.79, "guest_to_neighbours_A": {"Hf": [1.98, 2.15], "O": [2.22, 2.25, 2.33, 2.34, 2.5, 2.51, 2.69]}, "guest_Voronoi_volume_A3": 10.5, "largest_move_of_the_host_A": 0.5, "guest_Bader_charge_e": -0.55, "levels": [{"eV": 0.16, "filling": 1.0, "share_on_the_guest": 0.03, "share_within_3.2_A": 0.09}, {"eV": 0.46, "filling": 1.0, "share_on_the_guest": 0.36, "share_within_3.2_A": 0.79}, {"eV": 4.29, "filling": 0.0, "share_on_the_guest": 0.0, "share_within_3.2_A": 0.01}, {"eV": 4.36, "filling": 0.0, "share_on_the_guest": 0.0, "share_within_3.2_A": 0.01}], "segregation_energy_eV": -0.8}, "HSE06": {"levels": [{"eV": 0.15, "filling": 1.0, "share_on_the_guest": 0.02, "share_within_3.2_A": 0.06}, {"eV": 0.59, "filling": 1.0, "share_on_the_guest": 0.4, "share_within_3.2_A": 0.84}, {"eV": 5.36, "filling": 0.0, "share_on_the_guest": 0.0, "share_within_3.2_A": 0.01}, {"eV": 5.43, "filling": 0.0, "share_on_the_guest": 0.0, "share_within_3.2_A": 0.01}]}}, {"form": "interstitial, 1.4 Å from the plane", "such_places_per_nm2": 2.66, "r²SCAN": {"nearest_site_of_the_clean_cell_A": 1.77, "guest_to_neighbours_A": {"Hf": [1.94, 2.05, 2.16], "O": [2.08, 2.17, 2.18, 2.29, 2.34, 2.35, 2.43]}, "guest_Voronoi_volume_A3": 8.3, "largest_move_of_the_host_A": 0.31, "guest_Bader_charge_e": -0.53, "levels": [{"eV": 0.16, "filling": 1.0, "share_on_the_guest": 0.0, "share_within_3.2_A": 0.01}, {"eV": 0.52, "filling": 1.0, "share_on_the_guest": 0.33, "share_within_3.2_A": 0.83}, {"eV": 4.3, "filling": 0.0, "share_on_the_guest": 0.0, "share_within_3.2_A": 0.0}, {"eV": 4.37, "filling": 0.0, "share_on_the_guest": 0.0, "share_within_3.2_A": 0.0}], "segregation_energy_eV": -0.65}}, {"form": "interstitial, 3.8 Å from the plane", "such_places_per_nm2": 2.66, "r²SCAN": {"nearest_site_of_the_clean_cell_A": 1.88, "guest_to_neighbours_A": {"Hf": [1.93, 2.11, 2.37], "O": [2.12, 2.19, 2.23, 2.35, 2.36, 2.37, 2.59]}, "guest_Voronoi_volume_A3": 9.3, "largest_move_of_the_host_A": 0.31, "guest_Bader_charge_e": -0.53, "levels": [{"eV": 0.6, "filling": 1.0, "share_on_the_guest": 0.39, "share_within_3.2_A": 0.86}, {"eV": 4.34, "filling": 0.0, "share_on_the_guest": 0.0, "share_within_3.2_A": 0.0}, {"eV": 4.41, "filling": 0.0, "share_on_the_guest": 0.0, "share_within_3.2_A": 0.02}], "segregation_energy_eV": -0.6}}, {"form": "interstitial, 4.7 Å from the plane", "such_places_per_nm2": 2.66, "r²SCAN": {"nearest_site_of_the_clean_cell_A": 1.84, "guest_to_neighbours_A": {"Hf": [1.93, 1.98], "O": [2.12, 2.2, 2.2, 2.28, 2.3, 2.37, 2.64]}, "guest_Voronoi_volume_A3": 8.9, "largest_move_of_the_host_A": 0.28, "guest_Bader_charge_e": -0.52, "levels": [{"eV": 0.65, "filling": 1.0, "share_on_the_guest": 0.38, "share_within_3.2_A": 0.86}, {"eV": 4.33, "filling": 0.0, "share_on_the_guest": 0.0, "share_within_3.2_A": 0.01}, {"eV": 4.41, "filling": 0.0, "share_on_the_guest": 0.0, "share_within_3.2_A": 0.03}, {"eV": 4.48, "filling": 0.0, "share_on_the_guest": 0.0, "share_within_3.2_A": 0.07}], "segregation_energy_eV": -0.55}}, {"form": "interstitial, 0.3 Å from the plane", "such_places_per_nm2": 2.66, "r²SCAN": {"nearest_site_of_the_clean_cell_A": 1.8, "guest_to_neighbours_A": {"Hf": [1.94, 2.09], "O": [2.17, 2.22, 2.24, 2.33, 2.44, 2.44, 2.52]}, "guest_Voronoi_volume_A3": 9.4, "largest_move_of_the_host_A": 0.58, "guest_Bader_charge_e": -0.52, "levels": [{"eV": 0.15, "filling": 1.0, "share_on_the_guest": 0.0, "share_within_3.2_A": 0.01}, {"eV": 0.65, "filling": 1.0, "share_on_the_guest": 0.37, "share_within_3.2_A": 0.85}, {"eV": 4.3, "filling": 0.0, "share_on_the_guest": 0.0, "share_within_3.2_A": 0.0}, {"eV": 4.37, "filling": 0.0, "share_on_the_guest": 0.0, "share_within_3.2_A": 0.0}], "segregation_energy_eV": -0.25}}, {"form": "interstitial, 0.2 Å from the plane", "such_places_per_nm2": 2.66, "r²SCAN": {"nearest_site_of_the_clean_cell_A": 1.56, "guest_to_neighbours_A": {"Hf": [1.84, 1.97], "O": [2.1, 2.2, 2.36, 2.4, 2.54, 2.57]}, "guest_Voronoi_volume_A3": 10.0, "largest_move_of_the_host_A": 0.65, "guest_Bader_charge_e": -0.55, "levels": [{"eV": 0.32, "filling": 1.0, "share_on_the_guest": 0.0, "share_within_3.2_A": 0.03}, {"eV": 0.79, "filling": 1.0, "share_on_the_guest": 0.35, "share_within_3.2_A": 0.84}, {"eV": 4.28, "filling": 0.0, "share_on_the_guest": 0.0, "share_within_3.2_A": 0.0}, {"eV": 4.35, "filling": 0.0, "share_on_the_guest": 0.0, "share_within_3.2_A": 0.0}], "segregation_energy_eV": -0.22}}], "lowest_form": {"segregation_energy_eV": {"r²SCAN": -0.8, "HSE06": -0.8, "DD-PBE0": -0.79, "PBEsol": -0.82}, "agreement": "The methods agree on the sign. In r²SCAN, HSE06, DD-PBE0 and PBEsol the boundary binds the guest. They span 0.03 eV, or 4% of the largest."}, "structure": {"about": "The lowest form at the boundary, relaxed in r²SCAN, in Å, from the guest outwards. The boundary is normal to z.", "cell": [[9.356, -7.357, 0.0], [5.985, 7.357, 0.0], [-0.022, 0.17, 32.833]], "atoms": "H 0.00 0.00 0.00; Hf 0.23 1.04 -1.66; Hf 0.67 1.37 1.51; O -0.40 2.19 0.00; O 1.97 1.05 -0.29; O 1.40 -0.63 1.75; O -1.33 -0.53 -1.85; O -1.43 -1.53 1.36; O 1.26 -0.84 -2.00; Hf 2.40 -1.04 -0.19; O 0.89 -2.54 -0.08; Hf -2.65 -1.06 -0.22; O -1.01 0.87 2.59; Hf -0.25 -2.35 -2.12; Hf 0.26 -2.56 1.92; O -3.22 1.02 -0.29; O -1.35 2.14 -2.34; O -1.83 -2.87 -0.91; Hf -2.20 2.97 -0.52; Hf -2.19 -0.68 3.14; O 1.40 3.06 -1.97; O 2.28 2.90 1.51; O -0.06 3.23 2.43; O -0.52 -1.72 3.75; O -3.76 -0.59 1.68; O 1.43 1.13 -3.74; Hf 2.93 2.92 -0.51; O 1.80 1.22 3.56; O 3.75 -1.42 1.33; O 3.89 -0.50 -1.64; O -2.84 2.91 1.51; Hf 2.94 -0.66 3.16; O -3.87 -0.82 -2.00; O 3.26 -2.88 -0.89; Hf 2.43 -0.81 -3.77; O -0.79 -0.40 -4.49; Hf -2.63 -0.85 -3.75; O 1.01 -2.48 -3.84; O 1.83 -2.64 3.41; Hf -1.74 2.70 3.44; O 0.53 -4.31 -1.98; O -1.05 4.55 -1.02; O -1.57 -2.70 -3.69; O -0.96 -4.11 2.38; Hf -4.40 1.43 1.59; O -4.21 -2.50 -0.10; O 1.41 -4.48 1.52; Hf 2.07 -4.46 -0.51; O 4.62 1.80 0.00; O 3.80 2.16 -2.39; O -3.31 1.23 3.57; O 4.16 0.88 2.69; O -3.76 3.06 -1.98; Hf -4.80 1.09 -1.87; Hf 1.13 4.78 1.91; O -3.66 1.15 -3.75; O -3.29 -2.63 3.39; Hf -2.46 2.93 -3.84; Hf 2.59 2.90 -3.84; Hf 0.62 5.02 -2.12; Hf 3.35 2.69 3.44; O -0.54 2.23 5.02; O 2.28 -0.71 5.20; O 3.51 -2.70 -3.67; Hf 0.71 -2.17 5.29; Hf 4.84 -2.32 -2.11; Hf 5.41 1.09 -1.86; Hf 1.14 1.19 5.59; O -1.35 2.17 -5.29; O 1.59 -0.75 -5.61; O -5.63 1.74 0.00; O -3.35 4.87 -0.09; Hf 0.27 1.06 -5.83; O -2.84 -0.71 5.19; O -0.70 4.66 -3.72; Hf -0.18 -2.15 -5.63; O -0.52 5.88 1.32; O -0.07 -0.36 6.07; Hf 1.78 -4.41 -3.86; O -4.09 -2.49 -3.83; O 4.33 -0.39 -4.38; O 4.59 -1.76 3.74; Hf 5.81 1.43 1.59; Hf 5.37 -2.54 1.92; O 4.14 -4.10 2.34; O -2.40 4.73 3.39; Hf 2.50 -4.66 3.45; O 2.92 -5.21 -2.38; O 0.97 -6.35 -0.30; O -6.33 -0.48 -1.67; O 1.38 3.10 -5.63; Hf -1.79 6.33 -0.22; O 2.23 3.15 5.37; O -3.53 -0.75 -5.60; O -6.07 0.88 2.68; O 6.48 -0.58 1.69; O 6.38 -0.81 -2.02; O 0.35 5.62 3.73; O 3.76 2.16 -5.29; O -2.87 3.16 5.38; Hf -3.97 1.20 5.59; O -0.69 -0.43 -6.92; O 1.37 -4.21 5.39; O -3.22 4.87 -3.82; O -0.93 -2.73 6.42; O 0.53 -4.26 -5.62; O 0.94 -6.12 3.58; O 4.59 2.27 5.02; Hf -4.40 -2.17 5.28; O 0.58 -6.20 -3.76; O -1.89 -2.74 -6.51; O -5.89 -0.38 -4.40; Hf -1.73 -0.89 7.15; O -3.72 3.11 -5.61; Hf -1.30 6.69 3.14; O -2.41 1.12 7.06; Hf -1.29 3.08 6.83; Hf -4.82 1.07 -5.82; O 2.71 1.13 7.06; O 0.33 1.96 7.42; Hf 0.70 5.22 -5.61; O 1.90 1.06 -7.38; Hf -1.79 6.52 -3.77; O 3.22 -2.74 -6.50; Hf 4.93 -2.15 -5.60; O 1.81 -2.35 7.25; O -5.62 2.28 5.02; O 5.03 -0.35 6.05; O -0.07 4.63 6.40; O -0.40 2.10 -7.65; Hf 3.38 -0.89 7.15; O 2.91 -5.19 -5.29; O -5.19 -0.35 6.05; Hf 2.54 -0.98 -7.52; Hf 5.39 1.07 -5.82; Hf -2.57 -0.97 -7.52; O 0.94 -2.52 -7.55; Hf -2.18 3.00 -7.13; O -1.02 4.62 -6.51; O -3.21 1.06 -7.38; O 4.19 -2.73 6.43; O 4.41 -0.43 -6.84; Hf 5.83 -2.17 5.29; Hf 2.93 2.99 -7.13; O -3.31 -2.35 7.25; Hf 0.27 -6.15 5.59; Hf -2.17 -4.28 6.83; Hf 2.95 -4.28 6.83; Hf 2.07 -4.37 -7.14; O -1.97 6.65 5.18; O 6.69 -0.75 -5.59; O -0.50 -1.19 8.75; O -4.18 -2.52 -7.54; O -5.82 -0.43 -6.86; O -4.79 1.95 7.42; O -2.43 5.01 7.25; O -0.55 -5.40 7.43; O 4.71 2.09 -7.65; Hf 1.62 1.60 8.94; O 2.24 -0.45 9.06; Hf 0.70 1.43 -9.22; O -1.50 -1.75 -9.10; O 1.37 -0.61 -9.33; O -2.87 -0.45 9.05; O -1.93 3.04 8.84; O -3.31 4.84 -7.54; O 1.83 -6.23 7.06; Hf 1.14 -2.34 9.26; O -5.51 2.10 -7.65; Hf -0.86 6.47 7.15; Hf -3.49 1.60 8.94; O 1.03 -6.30 -7.37; O 3.18 3.05 8.85; O 2.31 2.92 -9.17; Hf 0.29 -2.56 -9.59; O 3.62 -1.73 -9.09; O 4.61 -1.18 8.75; Hf -1.70 6.38 -7.52; O -2.81 2.92 -9.17; O -3.74 -0.60 -9.33; O 2.31 -4.31 8.85; O -1.04 0.84 -10.15; O 0.79 3.44 9.63; O 1.44 -4.44 -9.17; Hf -4.41 1.43 -9.23; Hf -3.98 -2.35 9.26; O -0.08 -3.91 9.63; O 0.17 1.06 10.39; O -5.62 -1.19 8.75; Hf 0.75 -5.76 8.94; O 0.02 3.20 -10.21; Hf -1.34 -0.52 10.61; O -0.62 5.63 -9.09; Hf 1.17 4.79 -9.59; Hf -0.17 -5.92 -9.22; O 4.08 0.84 -10.15; Hf -3.10 5.01 9.26; O -0.85 -4.16 -10.21; Hf -2.17 -0.73 -10.83; O -4.32 3.44 9.63; O -2.32 1.38 10.77; O 2.79 1.38 10.77; O 0.29 -1.58 11.13; Hf 2.94 -0.73 -10.83; Hf -0.78 2.89 10.85; O -2.43 -2.50 10.72; Hf 3.77 -0.52 10.61; Hf 5.41 -2.56 -9.59; O 2.68 -2.50 10.72; O 6.48 -0.60 -9.33; O 1.80 1.15 -11.22; O -0.41 -1.62 -11.40; Hf -1.74 2.64 -11.10; O -4.95 1.06 10.39; O 1.86 -2.67 -11.09; O -2.00 6.91 9.06; O 5.28 1.06 10.39; O -3.31 1.15 -11.22; O 4.26 -4.16 -10.21; Hf -1.66 -4.46 10.85; O -3.26 -2.67 -11.09; O -1.56 4.86 10.72; Hf 3.37 2.64 -11.10; O -6.15 0.84 -10.15; Hf 3.46 -4.47 10.85; O -4.83 -1.59 11.13; O -2.38 4.68 -11.09; Hf 2.50 -4.72 -11.10; Hf -6.46 -0.52 10.61; O 4.70 -1.62 -11.40; O 1.92 -5.98 10.77; O 5.40 -1.59 11.13; Hf 1.63 1.40 12.54; O -2.48 -0.60 12.51; Hf -1.30 6.63 -10.83; O -5.52 -1.62 -11.40; O 2.64 -0.60 12.51; O 0.61 3.26 12.38; O -0.61 2.00 -12.68; O 0.93 -6.21 -11.22; Hf 1.43 -2.40 12.60; O -0.27 -4.09 12.38; Hf -3.48 1.40 12.54; O 2.30 -0.78 -12.87; O -2.01 3.04 12.60; Hf 0.73 -2.26 -12.97; O -0.25 0.96 13.15; O -2.82 -0.78 -12.87; O 3.10 3.04 12.60; Hf 1.16 1.11 -13.24; Hf -3.69 -2.40 12.60; O 2.23 -4.32 12.60; O 2.24 3.05 -12.99; O -4.51 3.26 12.38; O 4.51 2.00 -12.68; O -2.88 3.05 -12.99; O 1.37 -4.31 -12.99; Hf -2.81 4.96 12.60; Hf -3.96 1.11 -13.24; Hf -4.39 -2.26 -12.97; Hf 0.76 -5.96 12.53; O 0.02 -0.46 -13.94; O -5.72 2.00 -12.68; O 4.87 0.96 13.15; O 0.30 -1.61 14.04; O -1.04 -2.82 -13.87; O -5.36 0.96 13.15; O -1.60 6.76 12.51; Hf 5.84 -2.26 -12.97; O -1.95 6.58 -12.87; O -0.17 4.54 -13.87; O 2.50 1.29 14.36; Hf 0.28 -6.25 -13.24; O -2.62 1.29 14.36; Hf -1.32 -0.52 14.59; Hf -0.87 2.70 14.40; O 4.08 -2.82 -13.87; O -2.43 -2.55 14.38; Hf -1.31 2.94 -14.48; O -5.09 -0.46 -13.94; O 2.68 -2.55 14.38; O 5.13 -0.46 -13.94; O -4.81 -1.61 14.04; Hf -1.72 -1.06 -14.84; O -2.39 0.98 -14.75; O 2.73 0.98 -14.75; Hf 3.79 -0.52 14.59; O 5.42 -1.61 14.04; O 0.48 2.12 -14.99; O 1.79 -2.55 -14.91; O -1.56 4.81 14.38; Hf 4.24 2.70 14.40; Hf 3.80 2.94 -14.48; Hf 3.39 -1.05 -14.84; Hf 2.93 -4.41 -14.48; O -3.32 -2.55 -14.91; Hf 3.37 -4.66 14.40; O 0.86 3.28 15.24; O -0.33 0.97 15.62; O 1.63 -6.07 14.36; O -0.01 -4.08 15.24; O -4.63 2.12 -14.99; O -2.45 4.81 -14.91; O -0.39 -5.24 -14.99; Hf -6.43 -0.52 14.59; Hf 1.14 -2.44 15.90; Hf -0.85 6.30 -14.84; O -4.25 3.28 15.24; O 1.85 -6.38 -14.75; O 2.17 -0.51 16.13; O 4.78 0.97 15.62; O -2.94 -0.51 16.13; Hf 1.53 1.52 16.28; O -0.64 -1.56 16.40; Hf -3.98 -2.44 15.90; O -5.45 0.97 15.62; O -1.97 3.06 16.29; Hf -3.58 1.52 16.28; O 3.14 3.06 16.29; Hf -3.11 4.92 15.90; O 2.27 -4.30 16.29; O 4.47 -1.56 16.40; Hf 0.66 -5.84 16.28; O 0.23 5.80 16.40; O -2.07 6.84 16.13"}, "notes_on_the_results": {"doubts": ["The cell's two grains differ in potential. The zero is in the one at smaller z, and against the other every segregation energy would change by about +0.5 eV."]}, "run_times": ["relaxations with the learned potential PET-MAD, which propose the guest's sites, 2 runs (240 to 324 atoms): 890 to 3,921 s each on 16 vCPUs (AMD EPYC).", "r²SCAN relaxation, 24 runs (240 to 324 atoms): 183 to 1,394 s each on 16 vCPUs (AMD EPYC, AMD EPYC 9755, Intel Xeon, Intel Xeon 6975P-C).", "r²SCAN single point, with a search for lower electronic states, in the DFT code (240 atoms): 31 s on one H200.", "drawing starts for a learned potential, 2 runs (240 to 324 atoms): 8 to 28 s each on 4 vCPUs (AMD EPYC).", "relaxations with a learned potential, and not DFT, 2 runs (241 to 325 atoms): 23 to 79 s each on one shared H100.", "r²SCAN relaxation, 29 runs (241 to 325 atoms): 15 to 50 s each on one H100.", "r²SCAN single point, with a search for lower electronic states, in the DFT code, 11 runs (241 to 325 atoms): 31 to 60 s each on one H100.", "r²SCAN single point, with a search for lower electronic states, in the DFT code (324 atoms): 1,650 s on 32 vCPUs (AMD EPYC 9755).", "r²SCAN band edges of the perfect crystal (12 atoms): 5 s on 16 vCPUs (AMD EPYC).", "HSE06 stresses of the perfect crystal, for its lattice, in the DFT code (12 atoms): 42 s on 16 vCPUs (AMD EPYC).", "HSE06 single point, with a search for lower electronic states, in the DFT code, 3 runs (324 to 325 atoms): 151 to 155 s each on one H100.", "HSE06 band edges of the perfect crystal (12 atoms): 14 s on 16 vCPUs (AMD EPYC).", "r²SCAN electronic permittivity of the perfect crystal (12 atoms): 29 s on 16 vCPUs (AMD EPYC).", "DD-PBE0 stresses of the perfect crystal, for its lattice, in the DFT code (12 atoms): 34 s on 16 vCPUs (AMD EPYC).", "DD-PBE0 single point, with a search for lower electronic states, in the DFT code, 3 runs (324 to 325 atoms): 180 to 181 s each on one H100.", "DD-PBE0 band edges of the perfect crystal (12 atoms): 16 s on 16 vCPUs (AMD EPYC).", "PBEsol stresses of the perfect crystal, for its lattice, in the DFT code (12 atoms): 10 s on 16 vCPUs (AMD EPYC).", "PBEsol single point, with a search for lower electronic states, in the DFT code, 2 runs (325 atoms): 25 to 27 s each on one H100.", "PBEsol single point, with a search for lower electronic states, in the DFT code (324 atoms): 905 s on 32 vCPUs (AMD EPYC).", "PBEsol band edges of the perfect crystal (12 atoms): 4 s on 16 vCPUs (AMD EPYC).", "r²SCAN relaxation, 14 runs (325 atoms): 378 to 1,912 s each on 32 vCPUs (AMD EPYC, Intel Xeon)."]}